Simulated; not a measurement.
{"formula": "FrCuF3", "space_group": "P4/mbm", "property": "relaxed structure and formation energy", "method": {"name": "r²SCAN", "program": "dft", "known_error": "On oxides and halides in our tests, it missed measured formation enthalpies by 0.07 eV per atom and volumes by 1% on average."}, "notes": ["A learned potential took the relaxation's first steps, and DFT finished it. No distortion of lower symmetry was looked for, except any that an order of spins or orbitals brings, so the crystal may be unstable against one.", "The values with spin–orbit coupling rest on a further run, with no atom moved and the spins started along c. All the others leave it out.", "The hull is built from a list of measured and predicted phases of these elements, in the same method. Most of those were relaxed by a learned potential and then loosely by DFT, which in a few left the potential's cell as it was.", "A label such as F1 counts that element's sites, in the structure's order.", "The formation energy is relative to bcc Fr (a calculated form, as the solid has never been made), fcc Cu and F₂ molecules.", "Nearly all the compounds of Fr from which the hull is built are copies of like elements' compounds, so a missing competing phase is likelier than usual.", "Francium has no stable isotope, so this crystal is radioactive.", "Its gap is called direct or indirect in the zone of the magnetic cell, which is twice as large as the crystal's primitive cell and folds its bands.", "r²SCAN can choose the wrong magnetic order, or give one to a crystal that really has none."], "caution": "Some of these results are doubtful; see the notes after them.", "structure": {"cell": {"a": 6.66, "c": 3.947}, "sites": [["Fr", "2a", 0, 0, 0], ["Cu", "2c", 0, 0.5, 0.5], ["F", "2d", 0, 0.5, 0], ["F", "4h", 0.1956, 0.6956, 0.5]], "relaxed_in": "r²SCAN", "before_relaxation": {"source": "a guess, made by putting other elements into another crystal's structure, with its cell estimated from like compounds, by learned potentials and a fit to DFT's volumes", "space_group": "P4/mbm", "cell": {"a": 6.529, "c": 3.996}, "sites": [["Fr", "2a", 0, 0, 0], ["Cu", "2c", 0, 0.5, 0.5], ["F", "2d", 0, 0.5, 0], ["F", "4h", 0.2023, 0.7023, 0.5]]}}, "values": {"formation_energy_eV_per_atom": -2.299, "energy_above_hull_meV_per_atom": 10, "band_gap_eV": 2.03, "gap_is_direct": true, "least_direct_gap_eV": 2.03, "density_g_per_cm3": 6.52, "volume_Å3_per_atom": 17.51, "magnetic_order": "antiferromagnetic", "kind_of_order_is_decided_in_this_method": true, "net_moment_μB_per_formula_unit": 0.0, "formation_energy_with_spin_orbit_eV_per_atom": -2.299, "band_gap_with_spin_orbit_eV": 2.01, "dimensions_of_bonding": 3, "is_polar": false, "nearest_neighbours_Å": {"Cu–F": 1.84, "Fr–F": 3.11}, "neighbours": {"Fr": "12 F (8 at 3.11 and 4 at 3.33 Å) [distorted FrF₁₂ cuboctahedron]", "Cu": "4 F (2 at 1.84 and 2 at 1.97 Å) [CuF₄ square]", "F1": "2 Cu at 1.97 Å (180° apart) and 4 Fr at 3.33 Å", "F2": "1 Cu at 1.84 Å and 4 Fr at 3.11 Å"}, "shortest_distances_of_other_pairs_Å": {"Fr–Cu": 3.87, "Fr–Fr": 3.95, "Cu–Cu": 3.95}, "lowest_mixture_of_other_formulas": [{"formula": "Fr7Cu6F19", "space_group": "P2_1/c", "share_of_atoms": 0.8, "formation_energy_eV_per_atom": -2.35, "structure_is_by_analogy": true}, {"formula": "FrCu2F5", "space_group": "P2_1/c", "share_of_atoms": 0.2, "formation_energy_eV_per_atom": -2.141, "structure_is_by_analogy": true}], "energy_above_that_mixture_meV_per_atom": 10}, "notes_on_the_results": {"notes": ["Through its 4 F, Cu shares corners with 2 Cu (Cu–F–Cu 180°). That count leaves out Fr.", "Another structure of this formula, one built by analogy with a form of RbCuF₃, in space group I4/mcm, is level with the crystal, and has nearly the same volume.", "The relaxed crystal is itself among the listed phases, one built by analogy with a form of KCuF₃.", "Without a U, the gap in r²SCAN of a compound with moments on an open d shell can be several times too narrow."]}, "run_times": {"relaxation_and_ground_state": ["The learned potential PET-MAD, first guess at the structure, which DFT may not use (10 atoms): 13 s on 4 vCPUs (AMD EPYC).", "r²SCAN single point, 13 runs: from 9 s (10 atoms, 72 k-points, light settings) to 2.0 min (10 atoms, 256 k-points, spin-polarised) on 4 vCPUs (Intel Xeon), summing to 8.8 min.", "r²SCAN single point (20 atoms, 108 k-points, spin-polarised): 36 s on 16 vCPUs (Intel Xeon).", "r²SCAN relaxation, 2 runs (spin-polarised, 6 steps): 28 s (20 atoms, 36 k-points) and 43 s (10 atoms, 175 k-points) on 16 vCPUs.", "r²SCAN single point with band energies, 3 runs (20 atoms, 108 k-points, spin-polarised): from 25 s (bands at 17 k-points) to 54 s (bands at 44 k-points) on 16 vCPUs (Intel Xeon), summing to 1.9 min.", "r²SCAN single point with band energies (20 atoms, 3×3×3 k-mesh, bands at 11 k-points, spin-polarised): 92 s on 4 vCPUs (Intel Xeon).", "r²SCAN+SOC single point with band energies (20 atoms, 3×3×3 k-mesh, bands at 11 k-points): 3.2 min on 16 vCPUs (Intel Xeon).", "Together these used 2.5 vCPU-hours."]}}